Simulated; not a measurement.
{"formula": "La2Ru2Al", "space_group": "Cmce", "property": "orbital make-up of the electronic states", "method": {"name": "r²SCAN, with Löwdin's projections of the states", "program": "our DFT code", "known_error": "In our tests on 61 crystals, our DFT code and VASP agreed within 0.05 eV on a centre and 1 point on a share nine times in ten, but another choice of orbitals often changes a share by 10 to 60% of itself, and typically moves a centre by 0.1 eV, or by 0.3 for an early metal's d and 0.7 for a metal's p."}, "notes": ["Our DFT code projects the states on free atoms' orbitals, made orthogonal by Löwdin's method, and our own script averages over energy, so counts and shares are approximate.", "A shell's centre is the mean energy of the middle 80% of its filled states, over all its element's atoms, and its marks are the means around their 10% and 90% points. Its count includes its share of the bonds, so a formally empty shell has one too.", "Energies are from the Fermi level, and states are counted down to −12 eV, or −17 for La 5d and Al 3p. A shell may have gaps between its marks, so its centre is a mean and needn't be a level. Weight in a distant band can pull a mark far out, and the centre too.", "Densities of states are of both spins, and are converged to about 5%, except beside narrow peaks and in dips. Those at the Fermi level are averaged over about 0.1 eV, so beside a steep edge they take in its tail.", "The rest of the states lies in shells that aren't named, such as most elements' outer s, or in no orbital, as between the atoms. Most metals' empty p shells aren't projected on, so their neighbours' counts and shares take in part of that weight.", "The d shell of La is wide enough to take in part of the neighbours' states, so its weight in the filled states and at the Fermi level can be too high.", "The f shell of La is empty in the free atom, so its count is mixed in from other states, and its weight in the filled states and at the Fermi level depends much on the projection."], "values": {"filled_shells": {"La 5d": {"electrons_per_atom": 2.2, "centre_eV": -2.14, "lower_mark_eV": -4.3, "upper_mark_eV": -0.6}, "La 4f": {"electrons_per_atom": 0.2, "centre_eV": -1.59, "lower_mark_eV": -2.9, "upper_mark_eV": -0.6}, "Ru 4d": {"electrons_per_atom": 7.5, "centre_eV": -1.88, "lower_mark_eV": -3.2, "upper_mark_eV": -0.8}, "Al 3p": {"electrons_per_atom": 1.9, "centre_eV": -2.52, "lower_mark_eV": -4.4, "upper_mark_eV": -0.8}}, "states_at_the_fermi_level_per_eV_per_atom": 0.58, "mean_states_per_eV_per_atom_in_ranges_from_the_fermi_level": {"−1.5 to 0 eV": 1.07, "−0.3 to 0 eV": 0.51, "0 to 0.3 eV": 0.51, "0 to 1.5 eV": 0.71}, "shares_at_the_fermi_level_percent": {"La 5d": 39, "Ru 4d": 32, "Al 3p": 9, "La 4f": 3, "the rest": 17}, "states_at_the_fermi_level_per_eV_per_atom_of_its_element": {"La 5d": 0.56, "La 4f": 0.045, "Ru 4d": 0.46, "Al 3p": 0.27}}, "structure": {"cell": {"a": 6.004, "b": 10.694, "c": 6.901}, "sites": [["La", "8f", 0, 0.1575, 0.427], ["Ru", "8e", 0.25, 0.3971, 0.25], ["Al", "4a", 0, 0, 0]], "relaxed_in": "r²SCAN", "starting_structure": "a guess, made by putting other elements into another crystal's structure, and relaxing or resizing it with learned potentials"}, "ground_state": {"method": "r²SCAN", "program": "our DFT code", "energy_above_hull_meV_per_atom": 30, "magnetic_order": "none"}, "notes_on_the_results": {"notes": ["Within 1.5 eV of the Fermi level the density of states, per eV and atom and averaged over about 0.1 eV, is highest (1.83) at the lower end of that range. Within 1.5 eV of the Fermi level it is lowest (0.47) at +0.20 eV."]}, "run_times": {"this_property": ["Our DFT code, r²SCAN single point with density of states (10 atoms, 245 k-points, 1,690-point k-mesh for the density of states): 30 s on 16 vCPUs (AMD EPYC)."]}}